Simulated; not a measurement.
{"reaction": "Co(CH2CHCH2)(CO)2 + SiH2Cl2 → Co(CH2CHCH2)(SiH2Cl)Cl(CO)2", "what": "Oxidative addition in the gas: the metal inserts into the Si–Cl bond of SiH2Cl2.", "abbreviations": {"CH2CHCH2": "allyl"}, "about": "One reaction of two uncharged molecules in the gas. The first is a precursor for atomic layer or chemical vapour deposition, a fragment of one or the product of its earlier exchanges, and the other a co-reactant, etchant, by-product or radical that it may meet. Such reactions run where doses overlap, and are only analogues of those on a surface. The reaction was listed by rule, so the same pair may react faster in another way, and its molecules may never have been made. Each is taken as a monomer, though some, such as BH3 and many of Al's, dimerise. Formulas show which atoms are joined, and no multiple bonds.", "method": {"program": "PySCF 2.15.1, in Gaussian basis sets with density fitting. Elements beyond Kr have scalar-relativistic core potentials, and lighter ones no relativity.", "search": "The learned potential OrbMol-v2 searched each molecule's shapes, conformers and spins. It sought the path from random guesses with the bonds half made, and by drawing the free molecules together, and followed each saddle down on both sides. Isomers of one complex are taken to interconvert freely.", "structures": "The lowest few forms of each molecule and the lowest path's saddles were relaxed in ωB97X-D3(BJ), in def2-TZVP with def2-SVP on C and H. So were that path's intermediates, and the reactants' complex and the deepest one where the potential binds them by over 34 kJ/mol, in one whole spin. That functional also gave the harmonic vibrations (by finite differences), the dipoles, the Mayer bond orders and the Hirshfeld charges, whose free atoms are spherical, spin-restricted Hartree–Fock ones.", "energies": "Single points on those structures in def2-TZVPD, with no counterpoise correction. ωB97M-V is the main method, and each molecule has the spin that is lowest in it. Open shells are unrestricted, and so is a singlet saddle, pair's complex or molecule with a partly filled d shell, where ωB97X-D3(BJ) finds that lower. Those states were tested for stability only in that functional, from which the others start. The d⁰ molecules of Cr, Ru and Os were tested too, unless a doubt says otherwise, but are taken as open shells only where all four functionals prefer that by 8 kJ/mol or more, since exact exchange favours it. Other singlet molecules are restricted and untested. r²SCAN has no exact exchange, and usually puts barriers too low. Spin–orbit coupling is left out, but for the levels of free O, OH and halogen atoms, which are from separate first-order PBE0 runs in our DFT code.", "thermal_terms": "Ideal gases at 1 bar, of rigid rotors with unscaled harmonic vibrations, each in one conformer. The entropy of modes under about 100 cm⁻¹ is damped by Grimme's formula. All the methods share these terms.", "rates": "Transition-state theory from the free reactants over each saddle, with Eckart's tunnelling. That is in series with their meeting, as hard spheres 5 Å across, and with the products' parting, by detailed balance with such a meeting (or for a single product, with its falling apart at kT/h). They're forward rates, in the limit of high pressure, with any complex in a steady state. An error of 10 kJ/mol changes one eightfold at 300 °C. The shared entropies' error can be tenfold too, and isn't in the spread."}, "known_errors": ["Against measurements on small molecules, ωB97M-V missed three of our five marks. Its reaction enthalpies are off by 7 kJ/mol on average (8%) in 27 cases with no transition metal, which passed, and by 20 (24%) in 14 with one, which missed. Its 16 rates of abstraction are off threefold on average, which passed. Its 12 other rates are off twentyfold, and their changes between like cases by 106%, which missed. The worst are its only two of transition metals: Ti(NMe2)4 with NH3 is ten million times too slow, for no known reason, and Fe(CO)4 with H2, which changes spin, 20,000 times too fast. Its 20 activation energies are off by 7 kJ/mol (42%), which missed. In that order CCSD(T), which lacks that Ti case, is off by 6%, 16%, elevenfold, eightfold and 21%. Four more cases have no calculated rate. Nearly all the rates are of silanes and germanes, and none is of Mo, W, Ru, Rh or Ir, nor of an exchange between centres, a silylation, an addition to an oxo or a transfer of O.", "In 47 random cases with a rate, most of them small, a separate search from other random starts gave one over ten times higher in 1 (2%), by 300,000 times, and over ten times lower in 2.", "DFT refines only the potential's lowest saddle for a stage, unless that fails. "], "molecules": {"Co(CH2CHCH2)(CO)2": {"spin": "singlet", "charges_e": ["Co -0.01"], "dipole_D": 2.02, "symmetry_number": 1}, "SiH2Cl2": {"spin": "singlet", "reacting_bonds": ["Si–Cl 2.04 Å, order 1.18"], "charges_e": ["Si +0.35"], "dipole_D": 1.23, "symmetry_number": 2}, "Co(CH2CHCH2)(SiH2Cl)Cl(CO)2": {"search": "This form is from a further search, which made its ligands change places. It's 6 kJ/mol under the first search's in ωB97M-V, from which the path was sought.", "spin": "singlet", "reacting_bonds": ["Co–Si 2.25 Å, order 0.85", "Co–Cl 2.31 Å, order 0.89"], "charges_e": ["Co -0.01"], "dipole_D": 3.46, "symmetry_number": 1}}, "the_parted_bond_in_the_product": "Si–Cl 4.53 Å, order 0.03", "reaction_enthalpy_at_298_K_kJ_mol": {"ωB97M-V": 5.0, "PW6B95-D3(BJ)": 14.2, "PBE0-D3(BJ)": 10.3, "r²SCAN-D4": -0.1, "range": "14.3 kJ/mol, of values near zero", "signs": "too near zero to tell"}, "of_which_zero_point_kJ_mol": 8.4, "reaction_entropy_at_298_K_J_mol_K": -182.6, "ωB97M-V_reaction_free_energy_at_1_bar_kJ_mol": {"100 °C": 73.6, "200 °C": 92.2, "300 °C": 110.7, "400 °C": 129.1}, "paths": [{"whole_spin": "singlet", "tries": 208, "path": "The lowest found. A lower one may exist.", "stages": [{"saddle_between": "the reactants' complex and the product, by descents on the potential, whose saddle is like this one", "imaginary_mode_cm-1": "106i", "enthalpy_over_the_free_reactants_at_298_K_kJ_mol": {"ωB97M-V": 50.4, "PW6B95-D3(BJ)": 51.5, "PBE0-D3(BJ)": 47.7, "r²SCAN-D4": 34.9, "range": "16.6 kJ/mol, 36% of their mean size", "signs": "agree"}, "of_which_zero_point_kJ_mol": 5.8, "entropy_at_298_K_J_mol_K": -191.6, "parting": ["Si–Cl 2.15 Å, order 0.87"], "forming": ["Co–Si 2.59 Å, order 0.37", "Co–Cl 2.31 Å, order 0.47"], "charge_on_the_first_reactants_atoms_e": 0.06, "structure_Å": "Co 0.00 0.00 0.00; C -0.96 -0.33 -1.80; H -0.49 0.30 -2.56; H -1.15 -1.36 -2.10; C -1.79 0.27 -0.83; H -2.62 -0.28 -0.38; C -1.34 1.50 -0.30; H -1.86 1.93 0.56; H -0.85 2.23 -0.95; C 1.56 0.24 -0.93; O 2.51 0.42 -1.53; C 0.51 0.81 1.49; O 0.85 1.45 2.37; Cl 0.00 -2.24 0.56; Si -1.35 -1.19 1.86; H -2.27 -0.03 1.85; H -0.55 -1.17 3.10; Cl -2.77 -2.70 1.99"}], "lowest_complexes_found": [{"what": "the reactants' complex", "enthalpy_over_the_free_reactants_at_298_K_kJ_mol": {"ωB97M-V": -51.4, "PW6B95-D3(BJ)": -38.4, "PBE0-D3(BJ)": -50.0, "r²SCAN-D4": -61.9, "range": "23.5 kJ/mol, 47% of their mean size", "signs": "agree"}, "entropy_at_298_K_J_mol_K": -185.4, "parting": ["Si–Cl 2.09 Å, order 1.07"], "forming": ["Co–Si 2.22 Å, order 0.78", "Co–Cl 3.51 Å, order 0.04"], "other_bonds_between_the_two": ["Co–H 1.50 Å, order 0.54"], "charge_on_the_first_reactants_atoms_e": 0.15}]}], "rates": {"°C": [100, 200, 300, 400], "log10_rate_constant_cm3_per_molecule_and_s": {"ωB97M-V": [-23.5, -21.9, -20.8, -20.0], "PW6B95-D3(BJ)": [-23.7, -22.0, -20.9, -20.1], "PBE0-D3(BJ)": [-23.1, -21.6, -20.5, -19.8], "r²SCAN-D4": [-21.3, -20.2, -19.4, -18.8], "range": [2.4, 1.8, 1.5, 1.3]}, "ωB97M-V_log10_chance_per_collision": [-14.0, -12.4, -11.3, -10.6], "ωB97M-V_limited_at_300_°C_by": "a saddle", "ωB97M-V_tunnelling_factor_at_the_highest_saddle": [1.0, 1.0, 1.0, 1.0]}, "doubts": ["A single product has to lose its energy in collisions, so at a reactor's low pressure the rate can be far lower, or the product may fall apart in another way.", "Some of these results are doubtful; see the notes after them."], "notes_on_the_results": {"doubts": ["In ωB97X-D3(BJ) Co(CH2CHCH2)(SiH2Cl)Cl(CO)2 has a triplet form at least 67 kJ/mol lower, in which a new C–Si bond has formed and a ligand has left the Co, so it may not last.", "The product's values are for its lowest isomer, whose new ligands are 167° apart. The path may end in a higher isomer that has them side by side, and no way between the two was sought."]}, "run_times": ["search over shapes, conformers and spins, with the learned potential OrbMol-v2, 3 runs (5 to 18 atoms): 13 to 90 s each on 4 vCPUs (AMD EPYC, Intel Xeon).", "ωB97X-D3(BJ) relaxations and vibrations, and single points in four functionals, in PySCF (13 atoms): 1,079 s on 8 vCPUs (AMD EPYC).", "ωB97X-D3(BJ) relaxations and vibrations, and single points in four functionals, in PySCF (5 atoms): 66 s on 4 vCPUs (AMD EPYC).", "ωB97X-D3(BJ) relaxations and vibrations, and single points in four functionals, in PySCF, 2 runs (18 atoms): 1,778 to 4,096 s each on 16 vCPUs (AMD EPYC).", "search for a reaction's path, with the learned potential OrbMol-v2, 2 runs (18 atoms): 924 to 1,255 s each on 16 vCPUs (AMD EPYC).", "ωB97X-D3(BJ) saddle search and vibrations, and single points in four functionals, in PySCF (18 atoms): 1,165 s on 16 vCPUs (AMD EPYC).", "ωB97X-D3(BJ) relaxation of a complex, its vibrations, and single points in four functionals, in PySCF (18 atoms): 3,680 s on 16 vCPUs (Intel Xeon).", "search for forms with the ligands in other places, with the learned potential OrbMol-v2 (18 atoms): 42 s on 4 vCPUs (Intel Xeon)."]}